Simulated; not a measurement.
{"material": "P6₃/mmc Ti₃AlC₂(0001) on Imma BaPbO₃(110)", "family": "metals on semiconductors and insulators", "design": {"substrate": "BaPbO3", "film": "Ti3AlC2", "fit": 1}, "method": "One abrupt interface between two stoichiometric slabs in vacuum, at 0 K, with the film strained to the substrate. Indices are on the axes of each space group's standard setting. Each crystal was relaxed beforehand in r²SCAN+rVV10 in VASP. The learned potential PET-MAD ranked its faces and endings, and with D3 chose the arrangement, and but for magnetic metals and some other magnets set the film's thinning and inner displacements and each slab's far face, which DFT holds as they are. r²SCAN+rVV10 in our DFT code (PAW, 480 eV, dipole correction) relaxed up to 6 Å on each side of the interface, and the same atoms of each slab alone, for up to three pairs of endings. The values are those of the pair with the highest work of separation less the cost of its two cuts, which is the potential's less what the bare slabs gain in DFT. Band edges are those of the unstrained bulk crystals in HSE06, plus any spin–orbit shift from r²SCAN in VASP, lined up by the atoms' potentials in each slab's middle, and followed to the interface along any field there.", "check_against_measurements": {"summary": "The barriers were compared with published measurements on 249 pairs, whatever face was measured and with a pair's two barriers related by its measured gap, and were 0.45 eV off for electrons and 0.53 for holes (root mean square), with the largest misses on wide gaps. Their differences between two substrates under one metal beat predicting none, though for electrons only narrowly without the gaps of over 5 eV, but those between two metals on one substrate didn't: they were 0.44 eV off against 0.38, though 70% of those measured at 0.2 eV or more had the right sign. The works were compared with those of 62 pairs, mostly from liquid drops on ceramics or glass and then raised by 28% (the median by which the solid metals' calculated surface energies exceed their liquids' measured surface tensions), and were 0.76 J/m² too high on average, most of all on nitrides, SiC and diamond, and their differences were worse than predicting none (1.04 against 0.54 J/m²). The dipole is unchecked. Where two metals' barriers were calculated to differ by 0.65 eV or more, the measured difference was typically a third of that, so a ranking of metals is the calculation's, and may not hold in real contacts. The 25 electron barriers that were calculated at 0.6 eV or less, with 1.5 eV or more for holes, were 0.5 eV too low on average. About a fifth of the library was added after this comparison: most of its magnets, ordered alloys and semimetals, every crystal of over 24 atoms, and those with Pr, Nd or a noble gas. Eleven electron barriers with those metals, seven of them Cr's, were then 0.77 eV off, or 0.43 without Cr on BN, which was 2.2 eV too low. Three more were stopped unfinished.", "properties": {"electron barrier": {"bar": "missed, with an error in a change of substrate of 0.63 eV, against a bar of 0.40 and 1.31 for predicting no change", "least_change_taken_as_resolved": "0.65 eV"}, "hole barrier": {"bar": "missed, with an error in a change of substrate of 0.80 eV, against a bar of 0.40 and 1.71 for predicting no change", "least_change_taken_as_resolved": "0.8 eV"}}, "failed": {"a barrier's change between two metals on one substrate": "an error of 0.44 eV, against a bar of 0.40 and 0.38 for predicting no change", "work of separation": "an error in a change of 1.04 J/m², against a bar of 0.45 and 0.54 for predicting no change"}}, "known_limit": "Against measurements of liquid metals on crystals with a gap, this method's works of separation did worse than predicting no change. They are those of ideal, clean faces, and can be many times the measured ones, above all on diamond, SiC and nitrides. Our DFT code often warns that a k-mesh, which is shifted off Γ, lacks the crystal's symmetry. For 107 bulk crystals with that warning, the HSE06 gaps were within 0.1 eV of VASP's. Its effect on the slabs is untested.", "warnings": ["Spin–orbit coupling may close or invert BaPbO₃'s gap, which these edges don't allow for, so they may be out by a few tenths of an eV.", "Nothing tests how far the two crystals would react in time, or whether this interface could be grown. Other faces, endings or oxygen contents can give very different values."], "caution": "Some of these results are doubtful; see the notes after them.", "substrate": {"formula": "BaPbO3", "space_group": "Imma", "lattice_lengths_A": [6.028, 8.507, 6.11], "face": "(110)", "cells_in_the_ending": 2, "outer_planes_before_relaxing": "BaO₃, Pb₂ at 1.2 Å, Ba₂O₄ at 2.4 Å, O₂ at 2.6 Å", "on_the_relaxed_bare_face": "each element's outermost atom lies at a depth of 0.0 Å for O, 0.1 Å for Ba and 1.3 Å for Pb", "hse06_gap_eV": 0.52, "r2scan_rvv10_gap_without_spin_orbit_coupling_eV": 0.3, "spin_orbit_coupling_included": true, "bare_ionisation_energy_eV": 6.33, "bare_electron_affinity_eV": 5.82}, "film": {"formula": "Ti3AlC2", "space_group": "P6_3/mmc", "lattice_lengths_A": [3.067, 3.067, 18.604], "face": "(0001)", "cells_in_the_ending": 1, "outer_planes_before_relaxing": "Ti, C at 1.1 Å, Ti at 2.4 Å", "on_the_relaxed_bare_face": "each element's outermost atom lies at a depth of 0.0 Å for Ti, 1.0 Å for C and 7.0 Å for Al", "note": "The lattice lengths are the unstrained crystal's, and the bare levels the strained film's.", "bare_work_function_eV": 4.84}, "fit": "8 cells of Ti₃AlC₂(0001) on 2 of BaPbO₃(110), with [11-20] along [001], in 63.7 Å² and 186 atoms; the film is strained by −0.4% and −1.9% in the plane and +0.7% along its normal", "values": {"electron_barrier_eV": -1.32, "hole_barrier_eV": 1.84, "work_of_separation_J_per_m2": 4.69, "shortest_distance_across_A": 1.96, "interface_dipole_eV": 0.35}, "standard_errors": {"electron_barrier_eV": 1.32, "hole_barrier_eV": 1.32, "interface_dipole_eV": 1.32}, "definitions": {"electron_barrier_eV": "The substrate's conduction edge less the Fermi level.", "hole_barrier_eV": "The Fermi level less the substrate's valence edge.", "work_of_separation_J_per_m2": "The energy to part the interface into two relaxed slabs, with the film still strained.", "shortest_distance_across_A": "The shortest distance between an atom of the substrate and one of the film.", "interface_dipole_eV": "How far joining raises the film's levels against the substrate's, from where a common vacuum level puts them.", "standard_errors": "Rough allowances for tied endings, a field in a slab, charge in r²SCAN's bands or a semimetal's gap on the k-mesh. They aren't statistical, and leave out the method's own error."}, "search": ["the learned potential PET-MAD, with D3's dispersion, relaxed 32 placings of 2 pairs of endings, and has a work of separation of 4.97 J/m² for this one", "BaPbO₃(110) is made neutral by a partly filled outer plane, and ends, before relaxing and in 2 cells of its face, in BaO₃, Pb₂ at 1.2 Å, Ba₂O₄ at 2.4 Å, O₂ at 2.6 Å", "Ti₃AlC₂ ends, before relaxing and in one cell of its face, in Ti, C at 1.1 Å, Ti at 2.4 Å"], "other_endings": [], "bonding": "shortest distance across 1.96 Å (Ti–O, the film's atom first); contacts within 1.17 times their covalent radii and 0.7 Å of both atoms' shortest: Ti–O 14.1 per nm² at 1.96–2.09 Å", "structure": {"cell_A": [[-3.089, 5.272, 0.0], [-8.995, -5.272, 0.0], [0.0, 0.0, 56.0]], "symbols": "Ba O O O Pb Pb O O Ba O Ba O O O Pb Pb O O Ba O Ba O O O Pb Pb O O Ba O Ba O O O Pb Pb O O Ba O Ba O O O Pb Pb O O Ba O Ba O O O Pb Pb O O Ba O Ba O O O Pb Pb O O Ba O Ba O O O Pb Pb O O Ba O Ba O O O Pb Pb O O O Ba Al Ti C Ti C Ti Al Ti C Ti C Ti Al Ti C Ti C Ti Al Ti C Ti C Ti Al Ti C Ti C Ti Al Ti C Ti C Ti Al Ti C Ti C Ti Al Ti C Ti C Ti Al Ti C Ti C Ti Al Ti C Ti C Ti Al Ti C Ti C Ti Al Ti C Ti C Ti Al Ti C Ti C Ti Al Ti C Ti C Ti Al Ti C Ti C Ti Al Ti C Ti C Ti", "substrate_atoms": 90, "positions_from_the_learned_potential_A": [[-5.84, 3.34, 7.58], [-4.36, 1.2, 7.64], [-1.32, 0.22, 8.0], [-7.77, 1.53, 7.41], [-9.03, 1.72, 8.93], [-2.7, 1.56, 8.77], [-4.72, 2.79, 9.89], [-7.62, -3.11, 10.0], [-3.16, 5.14, 10.23], [-4.68, -2.15, 9.93], [-5.84, 0.23, 9.98], [-10.69, -2.29, 9.98], [-3.05, 0.29, 10.46], [-8.55, 0.08, 10.22], [-3.0, -1.7, 11.3], [-8.96, -1.76, 11.23], [-6.21, 1.6, 12.28], [-9.26, -3.58, 12.35], [-9.03, 1.74, 12.57], [-4.39, 4.09, 12.59], [-3.03, 1.79, 12.6], [-7.33, -1.27, 12.56], [-4.31, -0.89, 12.77], [-10.36, -0.73, 12.6], [-8.97, -5.26, 13.76], [-6.02, 0.01, 13.76], [-7.76, 0.76, 14.81], [-1.72, 0.76, 14.81], [-2.99, -1.72, 14.99], [-7.68, -4.03, 14.99], [-9.03, -1.72, 14.99], [-4.73, 1.24, 14.99], [-5.78, -1.62, 15.17], [-2.82, 3.66, 15.17], [-5.98, -3.5, 16.22], [-3.02, 1.77, 16.22], [-9.26, -0.12, 17.27], [-3.22, -0.12, 17.27], [-12.05, -0.01, 17.45], [-7.36, 2.3, 17.45], [-6.01, -0.01, 17.45], [-10.32, -2.98, 17.45], [-7.28, -2.5, 17.63], [-4.33, 2.78, 17.63], [-2.98, -1.75, 18.68], [-9.02, -1.75, 18.68], [-10.77, -1.0, 19.73], [-4.72, -1.0, 19.73], [-6.0, -3.48, 19.91], [-1.69, -0.52, 19.91], [-3.04, 1.79, 19.91], [-7.73, -0.52, 19.91], [-8.78, -3.38, 20.09], [-5.83, 1.89, 20.09], [-8.98, -5.26, 21.14], [-6.03, 0.01, 21.14], [-3.27, 3.39, 22.19], [-6.23, -1.88, 22.19], [-6.06, 3.5, 22.37], [-10.37, 0.53, 22.37], [-9.02, -1.77, 22.37], [-4.33, 0.53, 22.37], [-1.29, 1.01, 22.55], [-7.34, 1.01, 22.55], [-5.99, -3.51, 23.6], [-3.04, 1.76, 23.6], [-4.73, 2.47, 24.8], [-7.64, -2.87, 24.93], [-0.04, 0.0, 24.81], [-4.71, -2.33, 24.96], [-6.0, 0.04, 24.78], [-1.76, 2.95, 24.96], [-2.82, 0.09, 25.03], [-8.76, 0.11, 25.06], [-6.09, 3.51, 26.18], [-9.04, -1.73, 26.1], [-6.25, 1.58, 27.21], [-9.43, -3.49, 27.48], [-5.9, -3.45, 27.13], [-4.26, 4.1, 27.19], [-3.14, 1.71, 27.05], [-7.38, -1.2, 27.66], [-4.29, -0.73, 27.6], [-10.36, -0.53, 27.64], [-0.16, -0.06, 28.67], [-5.91, 0.09, 28.74], [-8.45, 0.23, 31.04], [-3.76, 2.87, 31.02], [-6.9, -2.43, 31.04], [-9.08, -1.82, 29.37], [-8.3, 0.29, 48.59], [-9.81, -0.59, 46.34], [-9.83, 1.16, 45.24], [-8.31, 0.29, 43.95], [-9.81, -0.6, 42.65], [-9.84, 1.16, 41.56], [-8.32, 0.28, 39.27], [-9.84, 1.16, 36.98], [-9.81, -0.6, 35.91], [-8.28, 0.3, 34.63], [-9.82, 1.18, 33.38], [-9.73, -0.53, 32.32], [-9.78, -2.35, 48.59], [-2.29, 2.04, 46.34], [-2.31, 3.8, 45.24], [-9.79, -2.35, 43.95], [-2.29, 2.04, 42.65], [-2.32, 3.8, 41.56], [-9.8, -2.36, 39.27], [-2.32, 3.79, 36.98], [-2.3, 2.03, 35.9], [-9.8, -2.37, 34.61], [-2.32, 3.79, 33.33], [-2.33, 2.11, 32.19], [-6.76, -2.35, 48.59], [-8.26, -3.23, 46.34], [-8.29, -1.47, 45.24], [-6.77, -2.35, 43.95], [-8.27, -3.23, 42.65], [-8.29, -1.48, 41.56], [-6.77, -2.36, 39.27], [-8.29, -1.48, 36.98], [-8.27, -3.23, 35.91], [-6.74, -2.33, 34.62], [-8.28, -1.47, 33.37], [-8.21, -3.2, 32.28], [-11.32, 0.29, 48.59], [-3.84, 4.68, 46.34], [-0.77, 1.16, 45.24], [-11.33, 0.29, 43.95], [-3.84, 4.68, 42.65], [-0.77, 1.16, 41.56], [-11.34, 0.28, 39.27], [-0.77, 1.16, 36.98], [-3.85, 4.67, 35.9], [-11.36, 0.28, 34.61], [-0.79, 1.14, 33.29], [-3.77, 4.6, 32.14], [-3.81, 2.92, 48.59], [-5.31, 2.04, 46.34], [-5.34, 3.8, 45.24], [-3.82, 2.92, 43.95], [-5.31, 2.04, 42.65], [-5.34, 3.8, 41.56], [-3.82, 2.91, 39.27], [-5.34, 3.79, 36.98], [-5.32, 2.04, 35.89], [-3.83, 2.91, 34.62], [-5.34, 3.8, 33.26], [-5.21, 2.1, 32.15], [-5.28, 0.29, 48.59], [-6.79, -0.59, 46.34], [-6.81, 1.16, 45.24], [-5.29, 0.29, 43.95], [-6.79, -0.6, 42.65], [-6.82, 1.16, 41.56], [-5.3, 0.28, 39.27], [-6.82, 1.16, 36.98], [-6.78, -0.59, 35.9], [-5.31, 0.29, 34.57], [-6.8, 1.17, 33.24], [-6.88, -0.63, 32.12], [-2.26, 0.29, 48.59], [-3.77, -0.59, 46.34], [-3.79, 1.16, 45.24], [-2.27, 0.29, 43.95], [-3.77, -0.6, 42.65], [-3.8, 1.16, 41.56], [-2.28, 0.28, 39.27], [-3.8, 1.16, 36.98], [-3.77, -0.6, 35.89], [-2.26, 0.28, 34.58], [-3.79, 1.14, 33.27], [-3.81, -0.63, 32.25], [-6.83, 2.92, 48.59], [-8.33, 2.04, 46.34], [-5.27, -1.47, 45.24], [-6.84, 2.92, 43.95], [-8.34, 2.04, 42.65], [-5.27, -1.48, 41.56], [-6.84, 2.91, 39.27], [-5.27, -1.48, 36.98], [-8.33, 2.04, 35.9], [-6.84, 2.9, 34.57], [-5.26, -1.47, 33.27], [-8.43, 1.98, 32.11]], "relaxed_positions_A": [[-5.84, 3.34, 7.58], [-4.36, 1.2, 7.64], [-1.32, 0.22, 8.0], [-7.77, 1.53, 7.41], [-9.03, 1.72, 8.93], [-2.7, 1.56, 8.77], [-4.72, 2.79, 9.89], [-7.62, -3.11, 10.0], [-3.16, 5.14, 10.23], [-4.68, -2.15, 9.93], [-5.84, 0.23, 9.98], [-10.69, -2.29, 9.98], [-3.05, 0.29, 10.46], [-8.55, 0.08, 10.22], [-3.0, -1.7, 11.3], [-8.96, -1.76, 11.23], [-6.21, 1.6, 12.28], [-9.26, -3.58, 12.35], [-9.03, 1.74, 12.57], [-4.39, 4.09, 12.59], [-3.03, 1.79, 12.6], [-7.33, -1.27, 12.56], [-4.31, -0.89, 12.77], [-10.36, -0.73, 12.6], [-8.97, -5.26, 13.76], [-6.02, 0.01, 13.76], [-7.76, 0.76, 14.81], [-1.72, 0.76, 14.81], [-2.99, -1.72, 14.99], [-7.68, -4.03, 14.99], [-9.03, -1.72, 14.99], [-4.73, 1.24, 14.99], [-5.78, -1.62, 15.17], [-2.82, 3.66, 15.17], [-5.98, -3.5, 16.22], [-3.02, 1.77, 16.22], [-9.26, -0.12, 17.27], [-3.22, -0.12, 17.27], [-12.05, -0.01, 17.45], [-7.36, 2.3, 17.45], [-6.01, -0.01, 17.45], [-10.32, -2.98, 17.45], [-7.28, -2.5, 17.63], [-4.33, 2.78, 17.63], [-2.98, -1.75, 18.68], [-9.02, -1.75, 18.68], [-10.77, -1.0, 19.73], [-4.72, -1.0, 19.73], [-6.0, -3.48, 19.91], [-1.69, -0.52, 19.91], [-3.04, 1.79, 19.91], [-7.73, -0.52, 19.91], [-8.78, -3.38, 20.09], [-5.83, 1.89, 20.09], [-8.98, -5.26, 21.14], [-6.03, 0.01, 21.14], [-3.27, 3.39, 22.19], [-6.23, -1.88, 22.19], [-6.06, 3.5, 22.37], [-10.37, 0.53, 22.37], [-9.02, -1.77, 22.37], [-4.33, 0.53, 22.37], [-1.29, 1.01, 22.55], [-7.34, 1.01, 22.55], [-5.99, -3.51, 23.6], [-3.04, 1.76, 23.6], [-4.71, 2.47, 24.82], [-7.64, -2.83, 24.91], [-0.03, 0.01, 24.81], [-4.68, -2.34, 24.92], [-6.0, 0.04, 24.81], [-1.73, 2.93, 24.94], [-2.79, 0.08, 24.99], [-8.8, 0.1, 25.03], [-6.08, 3.53, 26.16], [-9.04, -1.72, 26.1], [-6.32, 1.66, 27.24], [-9.38, -3.49, 27.49], [-5.92, -3.44, 27.09], [-4.27, 4.12, 27.19], [-3.09, 1.75, 27.04], [-7.35, -1.17, 27.57], [-4.37, -0.6, 27.38], [-10.35, -0.55, 27.6], [-0.14, -0.06, 28.68], [-5.9, 0.1, 28.69], [-8.49, 0.21, 31.2], [-3.85, 2.88, 31.23], [-6.96, -2.44, 31.19], [-8.98, -1.76, 29.38], [-8.36, 0.27, 48.74], [-9.87, -0.61, 46.49], [-9.89, 1.15, 45.39], [-8.37, 0.27, 44.1], [-9.87, -0.61, 42.81], [-9.9, 1.14, 41.71], [-8.38, 0.26, 39.42], [-9.9, 1.14, 37.13], [-9.87, -0.61, 36.05], [-8.35, 0.28, 34.77], [-9.89, 1.15, 33.51], [-9.79, -0.56, 32.44], [-9.84, -2.36, 48.74], [-2.35, 2.03, 46.49], [-2.37, 3.78, 45.39], [-9.85, -2.37, 44.1], [-2.35, 2.02, 42.81], [-2.38, 3.78, 41.71], [-9.86, -2.37, 39.42], [-2.38, 3.78, 37.13], [-2.36, 2.02, 36.05], [-9.86, -2.39, 34.75], [-2.39, 3.77, 33.47], [-2.41, 2.08, 32.33], [-6.82, -2.36, 48.74], [-8.32, -3.25, 46.49], [-8.35, -1.49, 45.39], [-6.83, -2.37, 44.1], [-8.33, -3.25, 42.81], [-8.35, -1.49, 41.71], [-6.83, -2.37, 39.42], [-8.35, -1.49, 37.13], [-8.33, -3.25, 36.05], [-6.81, -2.36, 34.77], [-8.34, -1.49, 33.51], [-8.28, -3.23, 32.41], [-11.38, 0.27, 48.74], [-3.9, 4.66, 46.49], [-0.83, 1.15, 45.39], [-11.39, 0.27, 44.1], [-3.9, 4.66, 42.81], [-0.84, 1.14, 41.71], [-11.4, 0.26, 39.42], [-0.83, 1.14, 37.13], [-3.9, 4.66, 36.05], [-11.41, 0.26, 34.75], [-0.84, 1.13, 33.43], [-3.87, 4.58, 32.3], [-3.87, 2.91, 48.74], [-5.37, 2.03, 46.49], [-5.4, 3.78, 45.39], [-3.88, 2.9, 44.1], [-5.37, 2.02, 42.81], [-5.4, 3.78, 41.71], [-3.88, 2.9, 39.42], [-5.4, 3.78, 37.13], [-5.38, 2.02, 36.04], [-3.88, 2.9, 34.77], [-5.4, 3.78, 33.44], [-5.29, 2.08, 32.31], [-5.34, 0.27, 48.74], [-6.85, -0.61, 46.49], [-6.87, 1.15, 45.39], [-5.35, 0.27, 44.1], [-6.85, -0.61, 42.81], [-6.88, 1.14, 41.71], [-5.36, 0.26, 39.42], [-6.88, 1.14, 37.13], [-6.85, -0.61, 36.05], [-5.37, 0.27, 34.73], [-6.88, 1.14, 33.4], [-6.93, -0.65, 32.29], [-2.32, 0.27, 48.74], [-3.83, -0.61, 46.49], [-3.85, 1.15, 45.39], [-2.33, 0.27, 44.1], [-3.83, -0.61, 42.81], [-3.86, 1.14, 41.71], [-2.34, 0.26, 39.42], [-3.86, 1.14, 37.13], [-3.83, -0.61, 36.04], [-2.33, 0.27, 34.73], [-3.86, 1.14, 33.45], [-3.86, -0.62, 32.41], [-6.89, 2.91, 48.74], [-8.39, 2.03, 46.49], [-5.33, -1.49, 45.39], [-6.9, 2.9, 44.1], [-8.4, 2.02, 42.81], [-5.33, -1.49, 41.71], [-6.9, 2.9, 39.42], [-5.33, -1.49, 37.13], [-8.39, 2.02, 36.04], [-6.91, 2.88, 34.73], [-5.32, -1.49, 33.42], [-8.48, 1.98, 32.26]], "largest_force_eV_per_A": 0.079}, "notes_on_the_results": {"warnings": ["BaPbO₃'s bare levels, and so the dipole, are those of its partly filled plane, and may be far from a real surface's. So may the line-up, where the crystals hardly bond.", "The Fermi level has reached r²SCAN's own conduction band, whose carriers hold it back, so the barriers are less sure. The edges are read just behind the relaxed atoms.", "A negative barrier's size isn't reliable, since the edges were corrected after the charge had settled, and the k-mesh misses the band's extremum. It means that there is little or no barrier, and that the other is about the gap.", "The joined cell has rearranged, moving an atom of O in BaPbO₃ by 3.4 Å, and another search could end elsewhere.", "The crystals have begun to react or mix, and the values include that. These atoms have lost at least half of their shortest bonds to their own crystal, and are bonded to the other: 3 O of BaPbO₃ (from Pb to Ti)."]}, "run_times": ["structure search with the learned potential PET-MAD and D3 (186 atoms): 384 s on 16 vCPUs (AMD EPYC).", "r²SCAN+rVV10 potentials and edges of a bulk crystal in our DFT code (10 atoms): 17 s on 16 vCPUs (AMD EPYC).", "HSE06 band edges of a bulk crystal in our DFT code (10 atoms): 14 s on 16 vCPUs (Intel Xeon).", "r²SCAN+rVV10 relaxation of a slab in our DFT code, 3 runs (90 to 186 atoms): 105 to 1,308 s each on 16 vCPUs (AMD EPYC, Intel Xeon).", "r²SCAN+rVV10 single point of a slab in our DFT code (186 atoms): 363 s on 60 vCPUs (Intel Xeon).", "r²SCAN+rVV10 single point of a slab in our DFT code, 2 runs (90 to 96 atoms): 157 to 267 s each on 16 vCPUs (Intel Xeon)."]}